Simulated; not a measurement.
{"subject": "Diffusion of F as an interstitial, or on a site beside an interstitial N atom, along the Σ5 (310)[001] symmetric tilt boundary of TiN (rock salt)", "series": ["Interstitials diffusing along the Σ5 (310)[001] symmetric tilt boundary of TiN (rock salt), in which the moving element changes", "Diffusion of F as an interstitial, or on a site beside an interstitial N atom, along grain boundaries of TiN (rock salt), in which the boundary changes"], "method": "Plane-wave PAW r²SCAN, at a cutoff of 570 eV, with no spin–orbit coupling, zero-point energy, tunnelling or entropy. The periodic cell has 152 sites and one defect, 7.9 Å from its images. Its size is fixed, as are the atoms at its second boundary, 13.4 Å away. The perfect crystal's cell has 128 sites, and meshes that are about as dense. A learned potential proposed the defect's forms and the hops between them, some of several atoms at once, within about 4.5 Å of the boundary. An optimiser of ours then relaxed on r²SCAN's forces the forms that might be lowest, and the forms and saddles of the lowest routes, aiming at 0.03 eV/Å, on 6 k-points and with a Gaussian smearing of 0.25 eV. Those runs had no spin. For some lesser hop it found only a path that stays under the route's top, and no saddle. Hops in which atoms pass from site to site in a ring round the cell were left out. Each relaxed hop was traced from end to end, in steps that move no atom by more than about 1 Å, so a short one may have no points but its ends and its top. No frequencies were calculated. Each energy is a single point on 36 k-points, with a search for lower electronic states, extrapolated from a smearing of 0.15 eV. There the program solves a few k-points and interpolates to the rest, and the search's trials take a coarser mesh. The other methods are such single points on r²SCAN's deciding structures, on 36 k-points, scaled to their own volume of TiN: PBEsol (510 eV, lengths × 0.9931) and RPBE (510 eV, lengths × 1.01). Lengths, charges and moments are r²SCAN's. A route is a chain of hops that carries F on without end, at least partly along the named direction, and its migration barrier is its highest point over that defect's lowest form. A guest and its vacancy or extra atom travel together, within about half the cell's width, so routes on which they part are left out. Of the host's atoms only N was sent from site to site, so forms and routes with antisites weren't sought, though any that turned up count. They could raise or lower the barrier. Each migration barrier counts from the lowest state in its own cell, so where the boundary binds the mover it can have a higher one than the crystal and still carry more.", "known_errors": "In random cases without a gap, a second search, twice as hard and on another potential, changed the easiest direction's value by 0.03 eV on average (2% of the mean value), and by over 0.1 eV in 4 of 32, and the other direction's by 0.02 eV on average (1% of the mean value), and by over 0.1 eV in 3 of 32. In tests, mostly of metals' grain boundaries, a new search in a cell of about twice the area changed the easiest direction's value by 0.15 eV on average (8% of the mean value), and by over 0.1 eV in 7 of 12, and the other direction's by 0.13 eV on average (6% of the mean value), and by over 0.1 eV in 3 of 11. One ordered boundary or interface at 0 K isn't a real one, which is more disordered and has many routes.", "lab_check": "Too few measurements could be compared to pass or fail our migration barriers in conducting compounds. The mean error of r²SCAN was 1.56 eV for 3 loosely measured activation energies of guests in films of TiN (205% of their size, with all of ours too high). Such measurements disagree widely, and a film may have open gaps between its grains.", "clean_boundary": {"method": "r²SCAN", "crystal": "rock salt", "sigma": 5, "disorientation_deg": 36.87, "energy_J_m2": 1.994, "excess_volume_A": 0.64, "work_of_separation_J_m2": 2.0, "roomiest_hole_radius_A": 2.1, "roomiest_hole_radius_in_the_bulk_A": 1.83, "repeat_in_coincidence_cells": 1, "found_by": "A search of 609 trials on interatomic potentials, ranked by the learned PET-MAD, varied the grains' slide, the boundary's number of atoms and its repeat, at the crystal's composition. r²SCAN relaxed the lowest candidates, and this is the lowest of those that ended soundly, or the simplest that ties with it. Another form lies within 3% of its energy."}, "doubts": ["Some of these results are doubtful; see the notes after them."], "in_the_perfect_crystal": [{"defect": "F as an interstitial, or on a site beside an interstitial N atom", "searched": {"PET-MAD": {"starts": 48, "forms": 5, "paths": 99}, "r²SCAN": {"forms": 2, "paths": 5, "further_tops_looked_at": 5}}, "forms": [{"form": "A", "F": {"neighbours_A": {"Ti": [1.97, 1.97, 1.97, 1.98], "N": [2.12, 2.12, 2.12, 2.12]}, "next_atom_beyond_those_A": 3.51, "Voronoi_volume_A3": 7.4, "from_the_nearest_N_site_A": 1.83, "Bader_charge_e": -0.77}, "over_the_lowest_form_eV": {"r²SCAN": 0.0}}], "main_hops": [{"hop": 1, "between_forms": ["A", "A"], "atoms_that_move_A": [["F", 2.11]], "F_at_the_top": {"neighbours_A": {"Ti": [1.87, 1.87], "N": [1.95, 2.13]}, "next_atom_beyond_those_A": 2.39, "Voronoi_volume_A3": 8.6, "Bader_charge_e": -0.78}, "top_over_its_two_ends_eV": {"r²SCAN": [1.14, 1.14]}, "top_over_the_lowest_form_eV": {"r²SCAN": 1.14}}], "lowest_route_in_any_direction": {"hops_in_a_repeat": 2, "repeat_A": 3.0, "highest_hop": 1, "migration_barrier_eV": {"r²SCAN": 1.14, "PBEsol": 1.18, "RPBE": 0.94}}}], "at_the_boundary": [{"defect": "F as an interstitial, or on a site beside an interstitial N atom", "searched": {"PET-MAD": {"starts": 152, "forms": 32, "paths": 794}, "r²SCAN": {"forms": 4, "paths": 5, "further_tops_looked_at": 2}}, "forms": [{"form": "A", "F": {"height_A": 0.61, "neighbours_A": {"Ti": [1.89, 2.0, 2.09], "N": [2.22, 2.44]}, "next_atom_beyond_those_A": 2.75, "Voronoi_volume_A3": 10.6, "from_the_nearest_N_site_A": 1.89, "Bader_charge_e": -0.8}, "over_the_lowest_form_eV": {"r²SCAN": 0.0}}, {"form": "B", "F": {"height_A": 1.88, "neighbours_A": {"Ti": [1.93, 2.07, 2.25, 2.42], "N": [2.2]}, "next_atom_beyond_those_A": 2.56, "Voronoi_volume_A3": 10.5, "from_the_nearest_N_site_A": 0.75, "Bader_charge_e": -0.83}, "N_atom_farthest_off_a_site": {"height_A": 0.29, "neighbours_A": {"Ti": [1.96, 1.96, 1.97]}, "next_atom_beyond_those_A": 2.2, "Voronoi_volume_A3": 9.9, "from_the_nearest_N_site_A": 1.54}, "F_to_that_A": 2.2, "host_atoms_well_off_their_sites": 1, "over_the_lowest_form_eV": {"r²SCAN": 0.96}}, {"form": "C", "F": {"height_A": 0.76, "neighbours_A": {"Ti": [2.19, 2.22, 2.24, 2.38, 2.61], "N": [2.57]}, "next_atom_beyond_those_A": 2.77, "Voronoi_volume_A3": 12.9, "from_the_nearest_N_site_A": 0.31, "Bader_charge_e": -0.87}, "N_atom_farthest_off_a_site": {"height_A": 0.44, "neighbours_A": {"Ti": [1.9, 1.96, 2.03, 2.13], "N": [2.21]}, "next_atom_beyond_those_A": 2.51, "Voronoi_volume_A3": 9.5, "from_the_nearest_N_site_A": 1.83}, "F_to_that_A": 2.57, "host_atoms_well_off_their_sites": 1, "over_the_lowest_form_eV": {"r²SCAN": 1.31}}], "main_hops": [{"hop": 1, "between_forms": ["A", "A"], "atoms_that_move_A": [["F", 4.23]], "F_at_the_top": {"height_A": 0.39, "neighbours_A": {"Ti": [1.86, 2.38], "N": [2.17, 2.23, 2.41]}, "next_atom_beyond_those_A": 2.69, "Voronoi_volume_A3": 11.6, "Bader_charge_e": -0.79}, "top_over_its_two_ends_eV": {"r²SCAN": [2.3, 2.3]}, "top_over_the_lowest_form_eV": {"r²SCAN": 2.3}}, {"hop": 2, "between_forms": ["C", "B"], "atoms_that_move_A": [["F", 2.67], ["N", 2.25], ["N", 1.55]], "F_at_the_top": {"height_A": 1.18, "neighbours_A": {"Ti": [1.96, 2.01, 2.19], "N": [2.24, 2.28, 2.48]}, "next_atom_beyond_those_A": 2.49, "Voronoi_volume_A3": 11.1, "Bader_charge_e": -0.81}, "top_over_its_two_ends_eV": {"r²SCAN": [1.42, 1.77]}, "top_over_the_lowest_form_eV": {"r²SCAN": 2.73}}], "lowest_route_along_[001]": {"hops_in_a_repeat": 1, "repeat_A": {"[001]": 4.23, "[1-30]": 0.0}, "highest_hop": 1, "migration_barrier_eV": {"r²SCAN": 2.3, "PBEsol": 2.25, "RPBE": 1.98}}, "lowest_route_along_[1-30]": {"hops_in_a_repeat": 6, "repeat_A": {"[001]": 0.0, "[1-30]": 6.69}, "highest_hop": 2, "migration_barrier_eV": {"r²SCAN": 2.73, "PBEsol": 2.79, "RPBE": 2.36}}}], "result": {"in the perfect crystal": {"migration_barrier_eV": {"r²SCAN": 1.14, "PBEsol": 1.18, "RPBE": 0.94}}, "along [001]": {"migration_barrier_eV": {"r²SCAN": 2.3, "PBEsol": 2.25, "RPBE": 1.98}}, "along [1-30]": {"migration_barrier_eV": {"r²SCAN": 2.73, "PBEsol": 2.79, "RPBE": 2.36}}, "segregation_energy_eV_negative_if_bound": {"r²SCAN": -5.39, "PBEsol": -5.23, "RPBE": -5.04}, "easiest_top_over_the_lowest_state_in_the_perfect_crystal_eV": {"r²SCAN": -3.09, "PBEsol": -2.98, "RPBE": -3.07}, "easiest_direction_less_the_perfect_crystal_eV": {"r²SCAN": 1.16, "PBEsol": 1.07, "RPBE": 1.04}, "agreement": "The methods agree on the sign. In r²SCAN, PBEsol and RPBE the migration barrier is higher along the boundary. They span 0.12 eV, or 10% of the largest.", "with_the_segregation_energy_counted": {"about": "That difference plus the segregation energy is the change in the activation energy of the flux that this defect carries, while it's dilute and in equilibrium with the perfect crystal. A strongly bound one soon fills its sites, and then gains less. Another defect may carry more.", "easiest_direction_less_the_perfect_crystal_eV": {"r²SCAN": -4.23, "PBEsol": -4.15, "RPBE": -4.01}, "agreement": "The methods agree on the sign. In r²SCAN, PBEsol and RPBE that flux has a lower activation energy along the boundary. They span 0.22 eV, or 5% of the largest."}, "log10_rates": {"about": "The common logarithm of (kT/h) exp(−E/kT), per second, with that migration barrier as E. The prefactor is assumed, and entropies and correlation are left out, so it may be off by a few powers of ten. It's for a defect that is already there.", "at_100_C": {"easiest direction": {"r²SCAN": -18.2, "PBEsol": -17.5, "RPBE": -13.9, "spread": 4.3}, "perfect crystal": {"r²SCAN": -2.5, "PBEsol": -3.0, "RPBE": 0.2, "spread": 3.2}}, "at_400_C": {"easiest direction": {"r²SCAN": -4.1, "PBEsol": -3.7, "RPBE": -1.7, "spread": 2.4}, "perfect crystal": {"r²SCAN": 4.6, "PBEsol": 4.3, "RPBE": 6.1, "spread": 1.8}}}}, "structures": {"of": "F as an interstitial, or on a site beside an interstitial N atom, at the boundary, relaxed in r²SCAN", "cell_A": [[4.2322, 6.6917, 0.0], [-4.2322, 6.6917, 0.0], [0.0, 0.0, 26.7021]], "boundary_at_z_A": 13.35, "symbols": "Ti Ti Ti Ti Ti Ti Ti Ti N N N N N N N N Ti Ti Ti Ti Ti Ti Ti Ti Ti Ti Ti Ti Ti Ti Ti Ti Ti Ti Ti Ti Ti Ti Ti Ti Ti Ti Ti Ti Ti Ti Ti Ti Ti Ti Ti Ti Ti Ti Ti Ti Ti Ti Ti Ti Ti Ti Ti Ti Ti Ti Ti Ti Ti Ti Ti Ti Ti Ti Ti Ti Ti Ti Ti Ti Ti Ti Ti Ti N N N N N N N N N N N N N N N N N N N N N N N N N N N N N N N N N N N N N N N N N N N N N N N N N N N N N N N N N N N N N N N N N N N N F", "lowest_form_A": [[0.0, 6.26, 0.69], [2.12, 4.11, 1.06], [2.12, 0.76, 25.64], [0.0, 2.92, 26.01], [0.0, 12.96, 0.69], [2.12, 10.8, 1.06], [2.12, 7.46, 25.64], [0.0, 9.61, 26.01], [2.12, 6.31, 0.65], [0.0, 4.24, 1.18], [0.0, 0.9, 25.52], [2.12, 2.97, 26.06], [2.12, 13.0, 0.65], [0.0, 10.93, 1.18], [0.0, 7.59, 25.52], [2.12, 9.66, 26.06], [-0.0, 2.38, 2.13], [2.12, 0.34, 2.57], [0.0, 5.0, 3.26], [2.12, 3.02, 4.03], [0.0, 0.95, 4.61], [2.12, 5.69, 5.32], [0.0, 3.66, 5.96], [2.12, 1.66, 6.63], [-0.0, 6.36, 7.3], [2.12, 4.32, 7.95], [0.0, 2.37, 8.68], [2.11, 0.29, 9.25], [-0.0, 5.0, 9.94], [2.13, 3.0, 10.73], [0.0, 0.96, 11.17], [2.13, 5.97, 12.26], [0.0, 3.75, 12.55], [0.0, 0.43, 14.05], [2.1, 2.61, 14.41], [-0.0, 4.23, 15.6], [2.11, 6.37, 15.98], [0.0, 1.66, 16.7], [2.12, 3.66, 17.45], [0.0, 5.76, 18.06], [2.11, 0.99, 18.75], [0.0, 3.02, 19.39], [2.12, 5.03, 20.07], [0.0, 0.33, 20.74], [2.12, 2.36, 21.38], [0.0, 4.31, 22.09], [2.12, 6.38, 22.67], [0.0, 1.67, 23.44], [2.12, 3.69, 24.14], [0.0, 5.73, 24.57], [-0.0, 9.07, 2.13], [2.12, 7.03, 2.57], [0.0, 11.7, 3.27], [2.12, 9.72, 4.03], [0.0, 7.64, 4.61], [2.11, 12.38, 5.32], [0.0, 10.35, 5.96], [2.12, 8.35, 6.63], [0.0, 13.05, 7.32], [2.11, 11.01, 7.95], [0.0, 9.07, 8.68], [2.12, 6.99, 9.25], [-0.0, 11.7, 10.02], [2.1, 9.69, 10.73], [0.0, 7.62, 11.14], [2.1, 12.66, 12.26], [0.0, 10.46, 12.64], [-0.0, 7.25, 14.16], [2.13, 9.3, 14.41], [-0.0, 11.01, 15.53], [2.12, 13.06, 15.98], [0.0, 8.41, 16.72], [2.11, 10.35, 17.45], [0.0, 12.43, 18.02], [2.12, 7.68, 18.75], [0.0, 9.71, 19.38], [2.12, 11.72, 20.07], [0.0, 7.02, 20.75], [2.12, 9.05, 21.38], [0.0, 11.0, 22.09], [2.11, 13.07, 22.67], [0.0, 8.36, 23.43], [2.12, 10.38, 24.14], [0.0, 12.42, 24.57], [2.12, 2.34, 2.09], [0.0, 0.32, 2.57], [2.12, 5.0, 3.26], [0.0, 3.0, 3.99], [2.12, 0.98, 4.63], [0.0, 5.67, 5.29], [2.12, 3.68, 5.99], [0.0, 1.66, 6.64], [2.12, 6.34, 7.28], [0.0, 4.34, 7.95], [2.12, 2.34, 8.65], [0.0, 0.32, 9.29], [2.13, 5.01, 10.0], [0.0, 3.0, 10.67], [2.12, 0.98, 11.2], [0.0, 5.72, 11.81], [2.1, 3.71, 12.69], [2.14, 0.39, 14.0], [-0.0, 2.43, 14.56], [2.11, 4.34, 15.51], [0.0, 6.42, 16.06], [2.11, 1.68, 16.69], [-0.0, 3.67, 17.48], [2.12, 5.71, 18.05], [0.0, 1.02, 18.72], [2.12, 3.01, 19.42], [0.0, 5.02, 20.07], [2.12, 0.35, 20.71], [0.0, 2.33, 21.42], [2.12, 4.34, 22.07], [0.0, 6.36, 22.7], [2.12, 1.66, 23.44], [0.0, 3.67, 24.13], [2.12, 5.7, 24.61], [2.12, 9.04, 2.09], [0.0, 7.01, 2.57], [2.12, 11.69, 3.26], [0.0, 9.7, 4.0], [2.12, 7.68, 4.63], [0.0, 12.36, 5.29], [2.12, 10.37, 5.99], [0.0, 8.36, 6.64], [2.12, 13.03, 7.28], [0.0, 11.04, 7.99], [2.11, 9.03, 8.65], [0.0, 7.02, 9.26], [2.1, 11.7, 10.0], [0.0, 9.71, 10.73], [2.11, 7.68, 11.2], [0.0, 12.48, 12.16], [2.13, 10.4, 12.69], [2.09, 7.08, 14.0], [-0.0, 9.21, 14.58], [2.12, 11.04, 15.51], [0.0, 13.06, 15.96], [2.12, 8.38, 16.69], [0.0, 10.4, 17.42], [2.12, 12.4, 18.05], [0.0, 7.72, 18.72], [2.12, 9.7, 19.42], [0.0, 11.72, 20.06], [2.12, 7.04, 20.71], [0.0, 9.03, 21.41], [2.12, 11.03, 22.07], [0.0, 13.05, 22.7], [2.12, 8.36, 23.44], [0.0, 10.36, 24.13], [2.12, 12.39, 24.61], [0.0, 5.17, 13.96]], "top_of_the_easiest_route_A": [[0.0, 6.26, 0.69], [2.12, 4.11, 1.06], [2.12, 0.76, 25.64], [0.0, 2.92, 26.01], [0.0, 12.96, 0.69], [2.12, 10.8, 1.06], [2.12, 7.46, 25.64], [0.0, 9.61, 26.01], [2.12, 6.31, 0.65], [0.0, 4.24, 1.18], [0.0, 0.9, 25.52], [2.12, 2.97, 26.06], [2.12, 13.0, 0.65], [0.0, 10.93, 1.18], [0.0, 7.59, 25.52], [2.12, 9.66, 26.06], [0.0, 2.36, 2.13], [2.12, 0.32, 2.57], [0.0, 4.98, 3.27], [2.12, 2.98, 4.02], [0.0, 0.91, 4.61], [2.12, 5.64, 5.32], [0.0, 3.61, 5.96], [2.12, 1.6, 6.63], [0.0, 6.28, 7.3], [2.12, 4.26, 7.98], [0.01, 2.29, 8.67], [2.12, 0.21, 9.25], [-0.05, 4.92, 9.97], [2.12, 2.84, 10.71], [-0.03, 0.84, 11.19], [2.12, 5.67, 11.88], [0.03, 3.63, 12.57], [-0.11, 0.72, 14.08], [2.12, 2.66, 14.46], [0.05, 4.44, 15.57], [2.12, 6.5, 15.93], [-0.0, 1.78, 16.72], [2.12, 3.73, 17.49], [0.0, 5.83, 18.03], [2.12, 1.06, 18.75], [-0.0, 3.1, 19.38], [2.12, 5.08, 20.08], [-0.0, 0.38, 20.74], [2.12, 2.41, 21.38], [-0.0, 4.35, 22.09], [2.12, 6.42, 22.67], [0.0, 1.7, 23.43], [2.12, 3.71, 24.14], [0.0, 5.75, 24.56], [-0.0, 9.05, 2.13], [2.12, 7.02, 2.56], [-0.0, 11.67, 3.27], [2.12, 9.68, 4.02], [-0.0, 7.6, 4.61], [2.12, 12.34, 5.31], [0.0, 10.3, 5.96], [2.12, 8.28, 6.63], [0.0, 12.98, 7.3], [2.12, 10.94, 7.94], [-0.0, 8.98, 8.67], [2.12, 6.93, 9.22], [0.05, 11.61, 9.97], [2.12, 9.59, 10.72], [0.03, 7.54, 11.19], [2.12, 12.63, 12.42], [-0.03, 10.33, 12.57], [0.11, 7.41, 14.08], [2.12, 9.56, 14.38], [-0.05, 11.14, 15.57], [2.12, 13.19, 15.91], [0.0, 8.47, 16.72], [2.12, 10.45, 17.44], [-0.0, 12.52, 18.03], [2.12, 7.76, 18.76], [0.0, 9.79, 19.38], [2.12, 11.78, 20.07], [0.0, 7.08, 20.74], [2.12, 9.1, 21.39], [0.0, 11.04, 22.09], [2.12, 13.11, 22.67], [-0.0, 8.39, 23.43], [2.12, 10.4, 24.14], [0.0, 12.44, 24.56], [2.12, 2.32, 2.08], [-0.0, 0.3, 2.57], [2.12, 4.97, 3.26], [0.0, 2.97, 3.99], [2.12, 0.94, 4.62], [0.0, 5.62, 5.29], [2.12, 3.62, 5.99], [0.0, 1.6, 6.64], [2.12, 6.27, 7.28], [-0.0, 4.27, 7.97], [2.12, 2.25, 8.64], [0.0, 0.24, 9.28], [2.12, 4.92, 9.99], [-0.0, 2.91, 10.68], [2.12, 0.86, 11.19], [-0.01, 5.67, 12.1], [2.12, 3.44, 12.6], [2.12, 0.49, 13.99], [0.0, 2.65, 14.58], [2.12, 4.37, 15.62], [0.01, 6.49, 15.94], [2.12, 1.77, 16.7], [-0.0, 3.78, 17.42], [2.12, 5.8, 18.05], [0.0, 1.1, 18.72], [2.12, 3.07, 19.44], [0.0, 5.09, 20.06], [2.12, 0.4, 20.71], [-0.0, 2.38, 21.41], [2.12, 4.38, 22.08], [0.0, 6.4, 22.7], [2.12, 1.69, 23.44], [0.0, 3.7, 24.13], [2.12, 5.71, 24.61], [2.12, 9.02, 2.08], [0.0, 6.99, 2.57], [2.12, 11.66, 3.25], [-0.0, 9.66, 3.99], [2.12, 7.63, 4.62], [0.0, 12.31, 5.29], [2.12, 10.31, 5.98], [0.0, 8.29, 6.64], [2.12, 12.96, 7.28], [0.0, 10.96, 7.97], [2.12, 8.96, 8.65], [0.0, 6.93, 9.28], [2.12, 11.6, 9.97], [0.0, 9.6, 10.68], [2.12, 7.58, 11.21], [0.02, 12.36, 12.1], [2.12, 10.42, 12.62], [2.12, 7.68, 14.24], [-0.0, 9.34, 14.58], [2.12, 11.21, 15.52], [-0.01, 13.18, 15.94], [2.12, 8.48, 16.79], [0.0, 10.47, 17.42], [2.12, 12.48, 18.05], [0.0, 7.79, 18.72], [2.12, 9.77, 19.42], [0.0, 11.78, 20.06], [2.12, 7.09, 20.72], [0.0, 9.07, 21.41], [2.12, 11.07, 22.07], [0.0, 13.09, 22.7], [2.12, 8.38, 23.44], [0.0, 10.39, 24.13], [2.12, 12.4, 24.61], [2.12, 5.57, 13.74]]}, "notes_on_the_results": {"doubts": ["For F as an interstitial, or on a site beside an interstitial N atom, at the boundary: its highest hop along [1-30] moves 3 atoms at once, by 6.5 Å in all, in a cell only 7.9 Å wide, so its barrier may depend on that width."]}, "run_times": ["search for forms and paths on the learned potential PET-MAD (153 atoms): 4,528 s on 16 vCPUs (AMD EPYC).", "r²SCAN relaxations of forms, paths and saddles in the DFT code, 6 runs (153 atoms): 16 to 189 s each on one H100.", "force constants on the learned potential PET-MAD, from which DFT's optimiser starts, 5 runs (153 atoms): 52 to 94 s each on 8 vCPUs (AMD EPYC, Intel Xeon).", "search for forms and paths on the learned potential PET-MAD, 16 runs (129 to 153 atoms): 3 to 3,453 s each on 8 vCPUs (AMD EPYC, Intel Xeon).", "r²SCAN single point, with a search for lower electronic states, in the DFT code, 9 runs (128 to 153 atoms): 30 to 58 s each on one H100.", "PBEsol stresses of the perfect crystal, for its lattice, in the DFT code (2 atoms): 5 s on 16 vCPUs (AMD EPYC).", "PBEsol single point, with a search for lower electronic states, in the DFT code, 6 runs (129 to 153 atoms): 21 to 27 s each on one H100.", "RPBE stresses of the perfect crystal, for its lattice, in the DFT code (2 atoms): 5 s on 16 vCPUs (AMD EPYC).", "RPBE single point, with a search for lower electronic states, in the DFT code, 6 runs (129 to 153 atoms): 20 to 27 s each on one H100.", "r²SCAN relaxations of forms, paths and saddles in the DFT code, 11 runs (129 atoms): 244 to 1,804 s each on 8 vCPUs (AMD EPYC 9755).", "PBEsol single point, with a search for lower electronic states, in the DFT code (128 atoms): 163 s on 16 vCPUs (AMD EPYC).", "RPBE single point, with a search for lower electronic states, in the DFT code (128 atoms): 169 s on 16 vCPUs (AMD EPYC)."]}